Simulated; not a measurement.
{"formula": "LiLuF4", "space_group": "I4_1/a", "property": "the elastic constants, and the bulk, shear and Young's moduli", "method": {"name": "small strains, starting from the crystal as relaxed in SCAN", "program": "VASP 6.6.1", "run_in": "SCAN", "as_run": ["VASP strained the relaxed crystal, in SCAN."], "in_general": "The cell is strained slightly along each independent direction, its atoms are relaxed, and the elastic constants are read from the stresses, in the ground state's own method and magnetic order. The moduli are Hill's means for a dense polycrystal at 0 K. They say how a perfect crystal gives at first, and nothing of when it yields or breaks. Our DFT code, VASP or ABINIT gives the forces and stresses, and our own scripts fit the constants to them. Outside our DFT code they also relax the atoms, and they correct VASP's stress for its cutoff."}, "notes": ["VASP strained the relaxed crystal, in SCAN."], "caution": "Some of these results are doubtful; see the notes after them.", "structure": {"origin_choice": 2, "cell": {"a": 5.104, "c": 10.476}, "sites": [["Li", "4a", 0, 0.25, 0.125], ["Lu", "4b", 0, 0.25, 0.625], ["F", "16f", 0.1661, 0.0325, 0.7938]], "relaxed_in": "SCAN", "starting_structure": "a guess, made by putting other elements into another crystal's structure, and relaxing or resizing it with learned potentials"}, "values": {"bulk_modulus_in_GPa": null, "shear_modulus_in_GPa": null, "Young's_modulus_in_GPa": null}, "notes_on_the_results": {"notes": ["Stiffness: no reliable result. Two cells with opposite strains lie on average 0.20 meV per atom lower than they would if their stress were linear in the strain, so the stresses give no reliable elastic constants. That happens where the atoms are about to shift off their places, and any strain of that kind tips them.", "A linear fit to the stresses all the same gives, in GPa, C₁₁ = 145, C₁₂ = 60.6, C₁₃ = 70.7, C₃₃ = 191, C₄₄ = 44.2, C₆₆ = 22.8, C₁₆ = 13.8 (atoms relaxed under strains of about 1%, x along a and y in the plane of a and b). Hill's mean of those gives a bulk modulus of 97.2 GPa and a shear modulus of 37.1 GPa. These numbers may be far off, and don't count as results."]}, "run_times": {"this_calculation": ["The learned potential PET-OMat, finite-difference Hessian to precondition DFT's relaxation, 5 runs (12 atoms): 7 to 10 s each on 4 vCPUs (AMD EPYC), summing to 43 s.", "VASP, SCAN relaxation in a fixed cell for the elastic constants, 5 runs (12 atoms, 128 k-points): from 4.4 min (3 steps) to 22 min (9 steps) on 16 vCPUs, summing to 59 min.", "Together these used 16 vCPU-hours."]}}